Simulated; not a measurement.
{"solid": "IrI3", "about": "A crystal that was tested as a rival to conductors in their atomic layer deposition. It may be unstable, or no solid at these temperatures. It was relaxed from 2 structures of databases, of which the lowest goes on, with no shaking. At least one start is another compound's, with an element replaced. No other forms were searched, so this needn't be the lowest or the usual one.", "method": "Plane-wave PAW DFT, with no Hubbard U or spin–orbit coupling. rev-vdW-DF2 made the structures, and the other functionals are single points on those. Each energy had a search for lower electronic states, and is extrapolated to no smearing. optB88-vdW is close kin to rev-vdW-DF2, so their agreement shows little, and RPBE has no dispersion, which leaves layered and molecular crystals strained or unbound. Every functional's thermal terms come from rev-vdW-DF2's harmonic phonons (by phonopy), at a fixed volume, with no electronic, magnetic or configurational entropy. Melting, sublimation and other changes of phase are ignored.", "lab_check": "This sort of solid hasn't been checked against measurements here.", "formation_in_eV_an_atom": {"from": "solid Ir and I₂ as an ideal gas at 1 bar", "static_energy": {"rev-vdW-DF2": -0.416, "r²SCAN+rVV10": -0.502, "optB88-vdW": -0.482, "RPBE": -0.113}, "agreement_on_that": "The methods agree on the sign, and range over 0.39 eV an atom, or 103% of their mean.", "enthalpy_at_298_K": {"rev-vdW-DF2": -0.401, "r²SCAN+rVV10": -0.487, "optB88-vdW": -0.467, "RPBE": -0.097}, "free_energy_at_200_°C": {"rev-vdW-DF2": -0.097, "r²SCAN+rVV10": -0.183, "optB88-vdW": -0.163, "RPBE": 0.206}, "free_energy_at_300_°C": {"rev-vdW-DF2": -0.035, "r²SCAN+rVV10": -0.121, "optB88-vdW": -0.101, "RPBE": 0.268}, "free_energy_at_400_°C": {"rev-vdW-DF2": 0.026, "r²SCAN+rVV10": -0.06, "optB88-vdW": -0.04, "RPBE": 0.33}}, "in_rev-vdW-DF2": {"space_group": "Fddd (70)", "volume_in_Å³_an_atom": 33.2, "shortest_distances_in_Å": {"I–Ir": 2.683}, "structure": {"cell": {"a_Å": 6.894, "b_Å": 6.894, "c_Å": 12.478, "alpha": 100.746, "beta": 79.254, "gamma": 71.03}, "fractional_positions": "Ir 0.5835 0.4165 0.8329; Ir 0.6665 0.8335 0.6671; Ir 0.8335 0.6665 0.3329; Ir 0.4165 0.5835 0.1671; I 0.2729 0.7271 0.0000; I 0.0856 0.8923 0.3243; I 0.1644 0.3577 0.1757; I 0.5901 0.4320 0.3243; I 0.3577 0.1644 0.8243; I 0.7271 0.2729 0.0000; I 0.9771 0.5229 0.5000; I 0.5229 0.9771 0.5000; I 0.8923 0.0856 0.6757; I 0.6599 0.8180 0.1757; I 0.8180 0.6599 0.8243; I 0.4320 0.5901 0.6757"}, "other_forms": [{"space_group": "C2/m (12)", "higher_by_eV_an_atom": 0.002}], "phonons": {"atoms_in_the_supercell": 32, "highest_in_cm⁻¹_with_no_LO–TO_splitting": 177, "zero_point_energy_in_eV_an_atom": 0.021, "entropy_at_298_K_in_J/K_a_mole_of_formula_units": 178.0}}, "Kohn–Sham_gap_in_eV_on_the_k-mesh,_which_can_miss_the_band_edges_or_a_crossing": {"rev-vdW-DF2": 1.18, "r²SCAN+rVV10": 1.46, "optB88-vdW": 1.2, "RPBE": 1.26}, "run_times": ["rev-vdW-DF2 relaxation of a crystal, 2 runs (8 to 16 atoms): 14 s each on 16 vCPUs (AMD EPYC).", "rev-vdW-DF2 single point, with a search for lower electronic states, 2 runs (8 to 16 atoms): 17 to 19 s each on 16 vCPUs (AMD EPYC).", "r²SCAN+rVV10 single point, with a search for lower electronic states (16 atoms): 39 s on 16 vCPUs (AMD EPYC).", "optB88-vdW single point, with a search for lower electronic states (16 atoms): 19 s on 16 vCPUs (AMD EPYC).", "RPBE single point, with a search for lower electronic states (16 atoms): 14 s on 16 vCPUs (AMD EPYC).", "rev-vdW-DF2 forces for phonopy's finite displacements, in the DFT code (32 atoms): 79 s on 16 vCPUs (AMD EPYC)."]}